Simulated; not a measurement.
{"reaction": "RuOF4 + SiH4 → Ru(SiH3)(OH)F4", "what": "Addition in the gas: the H–SiH3 bond of SiH4 adds across Ru=O, with SiH3 going to Ru.", "about": "One reaction of two uncharged molecules in the gas. The first is a precursor for atomic layer or chemical vapour deposition, a fragment of one or the product of its earlier exchanges, and the other a co-reactant, etchant, by-product or radical that it may meet. Such reactions run where doses overlap, and are only analogues of those on a surface. The reaction was listed by rule, so the same pair may react faster in another way, and its molecules may never have been made. Each is taken as a monomer, though some, such as BH3 and many of Al's, dimerise. Formulas show which atoms are joined, and no multiple bonds.", "method": {"program": "PySCF 2.15.1, in Gaussian basis sets with density fitting. Elements beyond Kr have scalar-relativistic core potentials, and lighter ones no relativity.", "search": "The learned potential OrbMol-v2 searched each molecule's shapes, conformers and spins. It sought the path from random guesses with the bonds half made, and by drawing the free molecules together, and followed each saddle down on both sides. Isomers of one complex are taken to interconvert freely.", "structures": "The lowest few forms of each molecule and the lowest path's saddles were relaxed in ωB97X-D3(BJ), in def2-TZVP with def2-SVP on C and H. So were that path's intermediates, and the reactants' complex and the deepest one where the potential binds them by over 34 kJ/mol, in one whole spin. That functional also gave the harmonic vibrations (by finite differences), the dipoles, the Mayer bond orders and the Hirshfeld charges, whose free atoms are spherical, spin-restricted Hartree–Fock ones."}, "no_result": "No minimum was found in which Ru(SiH3)(OH)F4 stays as it's written. In ωB97X-D3(BJ) the lowest of its 6 starts relaxed to a form in which a new O–Si bond has formed. So no path was sought.", "run_times": ["search over shapes, conformers and spins, with the learned potential OrbMol-v2, 3 runs (5 to 11 atoms): 13 to 65 s each on 4 vCPUs (AMD EPYC, Intel Xeon).", "ωB97X-D3(BJ) relaxations and vibrations, and single points in four functionals, in PySCF (6 atoms): 3,253 s on 16 vCPUs (AMD EPYC).", "ωB97X-D3(BJ) relaxations and vibrations, and single points in four functionals, in PySCF (5 atoms): 24 s on 4 vCPUs (AMD EPYC).", "ωB97X-D3(BJ) relaxations and vibrations, and single points in four functionals, in PySCF (11 atoms): 8,342 s on 8 vCPUs (AMD EPYC)."]}